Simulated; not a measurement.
{"formula": "InHf3F15", "space_group": "R-3c", "property": "effective masses", "method": {"name": "r²SCAN without spin–orbit coupling or phonons, as the bare bands' conductivity masses, averaged over each edge's carriers at 300 K", "program": "The DFT code and BoltzTraP2 26.3.1", "known_error": "We have no test on bands as narrow as its holes', whose masses depend strongly on the functional, and whose real carriers often hop as small polarons, while in our tests the electrons' masses of 12 semiconductors were 8% off HSE06's."}, "notes": ["A carrier's mass is the harmonic mean over directions.", "The distance to the next band is the least at one k-point, among the states within 0.1 eV of the edge.", "A density-of-states mass gives the effective density of states at 300 K, and can lie under the conductivity mass where a band isn't parabolic.", "The remaining notes are on the crystal's structure and ground state.", "The gap of a halide in r²SCAN is typically 25 to 35% too narrow, by our tests."], "values": {"electron_mass_mₑ": 2.2, "electron_masses_by_direction_mₑ": {"in the ab plane": 2.7, "along c": 1.5}, "electron_density_of_states_mass_mₑ": 1.8, "effective_density_of_conduction_states_at_300_K_per_cm3": 6.2e+19, "conduction_bottom_at": "Γ", "distance_to_the_next_conduction_band_eV": 0.06, "hole_mass_mₑ": 21, "hole_masses_by_direction_mₑ": {"in the ab plane": 19, "along c": 29}, "hole_density_of_states_mass_mₑ": 21, "effective_density_of_valence_states_at_300_K_per_cm3": 2.4e+21, "valence_top_at": "Γ", "distance_to_the_next_valence_band_eV": 0.0}, "structure": {"cell": {"a": 12.065, "c": 11.078}, "sites": [["In", "6a", 0, 0, 0.25], ["Hf", "18e", 0.4302, 0, 0.25], ["F", "18e", 0.7125, 0, 0.25], ["F", "36f", 0.0505, 0.4746, 0.6239], ["F", "36f", 0.0764, 0.1594, 0.1382]], "relaxed_in": "r²SCAN", "starting_structure": "a guess, made by putting other elements into another crystal's structure, and relaxing or resizing it with learned potentials"}, "ground_state": {"method": "r²SCAN", "program": "dft", "energy_above_hull_meV_per_atom": 0, "magnetic_order": "none"}, "notes_on_the_results": {"notes": ["Two bands meet at the valence top, to within 5 meV."]}, "run_times": {"this_property": ["r²SCAN single point with band energies, 5 runs (38 atoms, 3×3×3 k-mesh): from 16 s (bands at 23 k-points) to 2.0 min (bands at 320 k-points) on 16 vCPUs (AMD EPYC), summing to 4.5 min.", "BoltzTraP2, band interpolation and Boltzmann transport (38 atoms, 24 bands, 143 irreducible k-points): 7 s on 4 vCPUs (AMD EPYC).", "Together these used 73 vCPU-minutes."]}}